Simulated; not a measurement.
{"material": "P6₃/mmc MoS₂(0001) on R3m Sb₂TeSe₂(0001)", "family": "junctions of semiconductors and insulators", "design": {"substrate": "Sb2TeSe2", "film": "MoS2", "fit": 1}, "method": "One abrupt interface between two stoichiometric slabs in vacuum, at 0 K, with the film strained to the substrate. Indices are on the axes of each space group's standard setting. Each crystal was relaxed beforehand in r²SCAN+rVV10 in VASP. The learned potential PET-MAD ranked its faces and endings, and with D3 chose the arrangement, and but for magnetic metals and some other magnets set the film's thinning and inner displacements and each slab's far face, which DFT holds as they are. r²SCAN+rVV10 in our DFT code (PAW, 480 eV, dipole correction) relaxed up to 6 Å on each side of the interface, and the same atoms of each slab alone, for up to three pairs of endings. The values are those of the pair with the highest work of separation less the cost of its two cuts, which is the potential's. Band edges are those of the unstrained bulk crystals in HSE06, plus any spin–orbit shift, lined up by the atoms' potentials in each slab's middle, and followed to the interface along any field there. The spin–orbit shifts of Sb₂TeSe₂ are HSE06's own, on that build. They're how far the whole zone's edges move, against the mean potential, when the coupling is turned on. The spin–orbit shifts of MoS₂ are from r²SCAN in VASP. A bare slab's levels follow its field only until a band edge reaches the Fermi level, but the dipole follows it all the way, as the joined cell's levels do.", "check_against_measurements": {"summary": "The valence offsets were compared with published measurements on 103 pairs, whatever face was measured, and the conduction offsets on 40, many of them derived from measured gaps. They were 0.91 and 0.93 eV off (root mean square). Half of the valence offsets were within 0.38 eV, but 19 missed by over 1 eV, and the worst by 3.9 eV. Sorted afterwards, those with a face that is said to be made neutral by a partly filled plane, or with a warning of a field, did no better than predicting no change, and those with a gap of over 6 eV were about 1.2 eV off. The work and the dipole are unchecked. About a fifth of the library was added after this comparison: most of its magnets, ordered alloys and semimetals, every crystal of over 24 atoms, and those with Pr, Nd or a noble gas.", "properties": {"valence offset": {"bar": "missed, with a mean error in a change of 0.92 eV, against a bar of 0.35 and 1.76 for predicting no change", "least_change_taken_as_resolved": "0.95 eV"}, "conduction offset": {"bar": "missed, with a mean error in a change of 0.70 eV, against a bar of 0.35 and 1.42 for predicting no change", "least_change_taken_as_resolved": "0.95 eV"}}}, "known_limit": "Our DFT code often warns that a k-mesh, which is shifted off Γ, lacks the crystal's symmetry. For 107 bulk crystals with that warning, the HSE06 gaps were within 0.1 eV of VASP's. Its effect on the slabs is untested.", "warnings": ["Nothing tests how far the two crystals would react in time, or whether this interface could be grown. Other faces, endings or oxygen contents can give very different values."], "caution": "Some of these results are doubtful; see the notes after them.", "substrate": {"formula": "Sb2TeSe2", "space_group": "R3m", "lattice_lengths_A": [4.113, 4.113, 29.757], "face": "(0001)", "cells_in_the_ending": 1, "outer_planes_before_relaxing": "Te, Sb at 1.8 Å", "on_the_relaxed_bare_face": "each element's outermost atom lies at a depth of 0.0 Å for Te, 1.8 Å for Sb and 3.6 Å for Se", "hse06_gap_eV": 0.33, "r2scan_rvv10_gap_without_spin_orbit_coupling_eV": 0.57, "spin_orbit_coupling_included": true, "bare_ionisation_energy_eV": null, "bare_electron_affinity_eV": null}, "film": {"formula": "MoS2", "space_group": "P6_3/mmc", "lattice_lengths_A": [3.175, 3.175, 12.402], "face": "(0001)", "cells_in_the_ending": 1, "outer_planes_before_relaxing": "S, Mo at 1.6 Å", "on_the_relaxed_bare_face": "each element's outermost atom lies at a depth of 0.0 Å for S and 1.6 Å for Mo", "note": "The lattice lengths are the unstrained crystal's, and the bare levels the strained film's.", "hse06_gap_eV": 1.45, "r2scan_rvv10_gap_without_spin_orbit_coupling_eV": 1.01, "spin_orbit_coupling_included": true, "bare_ionisation_energy_eV": 5.63, "bare_electron_affinity_eV": 4.18}, "fit": "7 cells of MoS₂(0001) on 4 of Sb₂TeSe₂(0001), with [1-540] along [1-210], in 58.6 Å² and 144 atoms; the film is strained by −2.1% and −2.1% in the plane and +1.6% along its normal", "values": {"valence_offset_eV": -0.38, "conduction_offset_eV": 0.73, "work_of_separation_J_per_m2": 0.3, "shortest_distance_across_A": 3.56, "interface_dipole_eV": 0.3, "alignment": "straddling (type I), with the lower conduction edge in Sb₂TeSe₂ and the higher valence edge in Sb₂TeSe₂"}, "standard_errors": {"valence_offset_eV": 0.11, "conduction_offset_eV": 0.11, "interface_dipole_eV": 0.11}, "definitions": {"valence_offset_eV": "The film's valence edge less the substrate's.", "conduction_offset_eV": "The film's conduction edge less the substrate's.", "work_of_separation_J_per_m2": "The energy to part the interface into two relaxed slabs, with the film still strained.", "shortest_distance_across_A": "The shortest distance between an atom of the substrate and one of the film.", "interface_dipole_eV": "How far joining raises the film's levels against the substrate's, from where a common vacuum level puts them.", "standard_errors": "Rough allowances for tied endings, a field in a slab, charge in r²SCAN's bands or a semimetal's gap on the k-mesh. They aren't statistical, and leave out the method's own error."}, "search": ["the learned potential PET-MAD, with D3's dispersion, relaxed 32 placings, and has a work of separation of 0.34 J/m² for this one", "Sb₂TeSe₂ ends, before relaxing and in one cell of its face, in Te, Sb at 1.8 Å", "MoS₂ ends, before relaxing and in one cell of its face, in S, Mo at 1.6 Å"], "other_endings": [], "bonding": "shortest distance across 3.56 Å (S–Te, the film's atom first); contacts within 1.17 times their covalent radii and 0.7 Å of both atoms' shortest: none", "structure": {"cell_A": [[8.227, 0.0, 0.0], [-4.113, 7.125, 0.0], [0.0, 0.0, 67.2]], "symbols": "Se Sb Se Sb Te Se Sb Se Sb Te Se Sb Se Sb Te Se Sb Se Sb Te Se Sb Se Sb Te Se Sb Se Sb Te Se Sb Se Sb Te Se Sb Se Sb Te Se Sb Se Sb Te Se Sb Se Sb Te Se Sb Se Sb Te Se Sb Se Sb Te S Mo S S Mo S S Mo S S Mo S S Mo S S Mo S S Mo S S Mo S S Mo S S Mo S S Mo S S Mo S S Mo S S Mo S S Mo S S Mo S S Mo S S Mo S S Mo S S Mo S S Mo S S Mo S S Mo S S Mo S S Mo S S Mo S S Mo S S Mo S", "substrate_atoms": 60, "positions_from_the_learned_potential_A": [[0.01, 2.37, 7.59], [2.06, 3.56, 9.08], [2.06, 1.19, 10.91], [0.0, 2.37, 12.76], [0.0, 0.0, 14.53], [2.06, 1.19, 17.52], [-0.0, 2.37, 19.02], [0.0, 0.0, 20.83], [2.06, 1.19, 22.68], [0.0, 2.37, 24.45], [0.0, 0.0, 27.44], [2.06, 1.19, 28.94], [-0.0, 2.38, 30.75], [4.11, 0.0, 32.6], [2.06, 1.17, 34.36], [-2.05, 5.94, 7.59], [0.0, 7.12, 9.08], [0.01, 4.75, 10.91], [-2.06, 5.94, 12.76], [-2.06, 3.56, 14.53], [0.0, 4.75, 17.52], [-2.06, 5.94, 19.02], [-2.06, 3.56, 20.83], [0.0, 4.75, 22.68], [-2.06, 5.94, 24.45], [-2.06, 3.56, 27.44], [-0.0, 4.75, 28.94], [-2.07, 5.94, 30.74], [2.06, 3.56, 32.63], [0.01, 4.76, 34.36], [4.12, 2.37, 7.59], [-2.05, 3.56, 9.08], [6.18, 1.19, 10.91], [4.11, 2.37, 12.76], [4.11, 0.0, 14.53], [6.17, 1.19, 17.52], [4.11, 2.37, 19.02], [4.11, 0.0, 20.83], [6.17, 1.19, 22.68], [4.11, 2.37, 24.45], [4.11, 0.0, 27.44], [6.17, 1.19, 28.94], [4.12, 2.38, 30.74], [4.1, 7.12, 32.63], [6.14, 1.19, 34.36], [2.06, 5.94, 7.59], [-4.11, 7.12, 9.08], [4.12, 4.75, 10.91], [2.06, 5.94, 12.76], [2.06, 3.56, 14.53], [4.11, 4.75, 17.52], [2.06, 5.94, 19.02], [2.06, 3.56, 20.83], [4.11, 4.75, 22.68], [2.06, 5.94, 24.45], [2.06, 3.56, 27.44], [4.11, 4.75, 28.94], [2.06, 5.93, 30.74], [6.16, 3.57, 32.62], [4.11, 4.75, 34.38], [1.09, 3.72, 59.61], [1.67, 2.02, 58.04], [1.09, 3.72, 56.47], [1.68, 2.02, 53.42], [1.09, 3.72, 51.85], [1.68, 2.02, 50.27], [1.09, 3.71, 47.12], [1.68, 2.01, 45.55], [1.09, 3.71, 43.97], [1.68, 2.02, 40.94], [1.09, 3.72, 39.37], [1.68, 2.03, 37.8], [-1.26, 5.75, 59.61], [-0.68, 4.06, 58.04], [-1.26, 5.75, 56.47], [-0.67, 4.06, 53.42], [-1.26, 5.76, 51.85], [-0.67, 4.06, 50.27], [-1.26, 5.75, 47.12], [-0.67, 4.05, 45.55], [-1.26, 5.75, 43.97], [-0.67, 4.06, 40.94], [-1.26, 5.75, 39.36], [-0.67, 4.05, 37.8], [6.38, 2.7, 59.61], [6.96, 1.0, 58.04], [6.38, 2.7, 56.47], [6.97, 1.01, 53.42], [6.38, 2.7, 51.85], [6.97, 1.01, 50.27], [6.38, 2.69, 47.12], [6.97, 1.0, 45.55], [6.38, 2.69, 43.97], [6.97, 1.0, 40.94], [6.38, 2.69, 39.37], [6.98, 1.0, 37.8], [0.5, 0.67, 59.61], [-3.03, 6.09, 58.04], [0.5, 0.67, 56.47], [-3.02, 6.09, 53.42], [0.51, 0.67, 51.85], [-3.02, 6.1, 50.27], [0.51, 0.66, 47.12], [-3.02, 6.09, 45.55], [0.51, 0.66, 43.97], [-3.02, 6.09, 40.94], [0.51, 0.66, 39.37], [-3.01, 6.09, 37.79], [4.03, 4.74, 59.61], [4.61, 3.04, 58.04], [4.03, 4.74, 56.47], [4.62, 3.04, 53.42], [4.03, 4.74, 51.85], [4.62, 3.04, 50.27], [4.03, 4.73, 47.12], [4.62, 3.03, 45.55], [4.03, 4.73, 43.97], [4.62, 3.04, 40.94], [4.03, 4.73, 39.36], [4.62, 3.03, 37.78], [3.44, 1.68, 59.61], [-0.09, 7.11, 58.04], [3.44, 1.68, 56.47], [-0.08, 7.11, 53.42], [3.44, 1.68, 51.85], [-0.08, 7.11, 50.27], [3.44, 1.68, 47.12], [-0.08, 7.1, 45.55], [3.44, 1.68, 43.97], [-0.08, 7.11, 40.94], [3.45, 1.68, 39.36], [-0.08, 7.11, 37.78], [1.68, 6.77, 59.61], [2.26, 5.07, 58.04], [1.68, 6.77, 56.47], [2.27, 5.08, 53.42], [1.68, 6.77, 51.85], [2.27, 5.08, 50.27], [1.68, 6.76, 47.12], [2.27, 5.07, 45.55], [1.68, 6.76, 43.97], [2.27, 5.08, 40.94], [1.68, 6.77, 39.36], [2.27, 5.07, 37.79]], "relaxed_positions_A": [[0.01, 2.37, 7.59], [2.06, 3.56, 9.08], [2.06, 1.19, 10.91], [0.0, 2.37, 12.76], [0.0, 0.0, 14.53], [2.06, 1.19, 17.52], [0.0, 2.37, 19.02], [0.0, 0.0, 20.83], [2.06, 1.19, 22.68], [0.0, 2.37, 24.45], [0.0, 0.0, 27.44], [2.06, 1.19, 28.94], [-0.01, 2.38, 30.77], [4.11, 0.0, 32.58], [2.05, 1.18, 34.37], [-2.05, 5.94, 7.59], [0.0, 7.12, 9.08], [0.01, 4.75, 10.91], [-2.06, 5.94, 12.76], [-2.06, 3.56, 14.53], [0.0, 4.75, 17.52], [-2.06, 5.94, 19.02], [-2.06, 3.56, 20.83], [0.0, 4.75, 22.68], [-2.06, 5.94, 24.45], [-2.06, 3.56, 27.44], [0.0, 4.75, 28.94], [-2.07, 5.94, 30.77], [2.05, 3.57, 32.61], [-0.0, 4.77, 34.37], [4.12, 2.37, 7.59], [-2.05, 3.56, 9.08], [6.18, 1.19, 10.91], [4.11, 2.37, 12.76], [4.11, 0.0, 14.53], [6.17, 1.19, 17.52], [4.11, 2.37, 19.02], [4.11, 0.0, 20.83], [6.17, 1.19, 22.68], [4.11, 2.37, 24.45], [4.11, 0.0, 27.44], [6.17, 1.19, 28.94], [4.11, 2.38, 30.77], [4.11, 7.12, 32.6], [6.13, 1.2, 34.37], [2.06, 5.94, 7.59], [-4.11, 7.12, 9.08], [4.12, 4.75, 10.91], [2.06, 5.94, 12.76], [2.06, 3.56, 14.53], [4.11, 4.75, 17.52], [2.06, 5.94, 19.02], [2.06, 3.56, 20.83], [4.11, 4.75, 22.68], [2.06, 5.94, 24.45], [2.06, 3.56, 27.44], [4.11, 4.75, 28.94], [2.05, 5.93, 30.77], [6.16, 3.57, 32.61], [4.1, 4.76, 34.39], [1.09, 3.73, 59.73], [1.68, 2.03, 58.15], [1.09, 3.73, 56.58], [1.68, 2.03, 53.53], [1.1, 3.73, 51.96], [1.68, 2.03, 50.39], [1.1, 3.72, 47.23], [1.68, 2.02, 45.66], [1.1, 3.72, 44.08], [1.69, 2.02, 40.97], [1.09, 3.72, 39.39], [1.68, 2.03, 37.82], [-1.26, 5.76, 59.73], [-0.67, 4.06, 58.15], [-1.26, 5.76, 56.58], [-0.67, 4.07, 53.53], [-1.25, 5.76, 51.96], [-0.67, 4.07, 50.39], [-1.25, 5.75, 47.23], [-0.67, 4.06, 45.66], [-1.25, 5.75, 44.08], [-0.67, 4.06, 40.97], [-1.26, 5.75, 39.38], [-0.67, 4.05, 37.82], [6.38, 2.71, 59.73], [6.97, 1.01, 58.15], [6.38, 2.71, 56.58], [6.97, 1.01, 53.53], [6.39, 2.71, 51.96], [6.97, 1.01, 50.39], [6.38, 2.7, 47.23], [6.97, 1.0, 45.66], [6.38, 2.7, 44.08], [6.97, 1.0, 40.97], [6.38, 2.69, 39.39], [6.98, 1.0, 37.82], [0.5, 0.67, 59.73], [-3.02, 6.1, 58.15], [0.5, 0.67, 56.58], [-3.02, 6.1, 53.53], [0.51, 0.67, 51.96], [-3.02, 6.1, 50.39], [0.51, 0.67, 47.23], [-3.02, 6.09, 45.66], [0.51, 0.66, 44.08], [-3.02, 6.08, 40.96], [0.51, 0.66, 39.39], [-3.02, 6.09, 37.8], [4.03, 4.74, 59.73], [4.62, 3.05, 58.15], [4.03, 4.74, 56.58], [4.62, 3.05, 53.53], [4.03, 4.74, 51.96], [4.62, 3.05, 50.39], [4.03, 4.74, 47.23], [4.62, 3.04, 45.66], [4.03, 4.74, 44.08], [4.62, 3.04, 40.96], [4.03, 4.73, 39.38], [4.62, 3.03, 37.8], [3.44, 1.69, 59.73], [-0.09, 7.12, 58.15], [3.44, 1.69, 56.58], [-0.08, 7.12, 53.53], [3.45, 1.69, 51.96], [-0.08, 7.12, 50.39], [3.45, 1.68, 47.23], [-0.08, 7.11, 45.66], [3.45, 1.68, 44.08], [-0.08, 7.11, 40.96], [3.44, 1.68, 39.38], [-0.08, 7.11, 37.8], [1.68, 6.78, 59.73], [2.26, 5.08, 58.15], [1.68, 6.78, 56.58], [2.27, 5.08, 53.53], [1.68, 6.78, 51.96], [2.27, 5.08, 50.39], [1.68, 6.77, 47.23], [2.27, 5.08, 45.66], [1.68, 6.77, 44.08], [2.27, 5.07, 40.96], [1.68, 6.77, 39.38], [2.27, 5.07, 37.8]], "largest_force_eV_per_A": 0.013}, "notes_on_the_results": {"warnings": ["The slab of Sb₂TeSe₂ carries a field, by which its levels are put 0.70 eV lower at the interface than in its middle. The values are less sure for that.", "In the slab of Sb₂TeSe₂, the elements' potentials have shifted from the bulk's by amounts that differ by 0.32 eV, and their mean places its edges.", "Alone, the slab of Sb₂TeSe₂ has states deep in its gap, as a face that isn't fully reconstructed does. Its bare levels, the dipole and the work may therefore be far from a real surface's, and so may the line-up where the crystals hardly bond.", "Spin–orbit coupling may close or invert Sb₂TeSe₂'s gap, so its edges may be out by a few tenths of an eV.", "The comparison with measurements had no search of the whole zone, and took every spin–orbit shift from r²SCAN, so it doesn't test how the edges of Sb₂TeSe₂ are found here."], "why_null": "Values of bare_ionisation_energy_eV and bare_electron_affinity_eV that aren't known to be sound are left out."}, "run_times": ["structure search with the learned potential PET-MAD and D3 (144 atoms): 120 s on 16 vCPUs (Intel Xeon).", "r²SCAN+rVV10 potentials and edges of a bulk crystal in our DFT code, 2 runs (5 to 6 atoms): 5 to 6 s each on 16 vCPUs (AMD EPYC, Intel Xeon).", "HSE06 band edges of a bulk crystal in our DFT code, 2 runs (5 to 6 atoms): 6 to 21 s each on 16 vCPUs (AMD EPYC, Intel Xeon).", "r²SCAN+rVV10 relaxation of a slab in our DFT code, 3 runs (60 to 144 atoms): 37 to 270 s each on 16 vCPUs (AMD EPYC).", "r²SCAN+rVV10 single point of a slab in our DFT code, 3 runs (60 to 144 atoms): 67 to 305 s each on 16 vCPUs (AMD EPYC, Intel Xeon).", "HSE06 band edges of Sb₂TeSe₂, at listed points and over the zone, in our DFT code (5 atoms): 22 s on 16 vCPUs (Intel Xeon).", "HSE06 band edges of Sb₂TeSe₂ over the zone, without and with spin–orbit coupling, each started from r²SCAN, in our DFT code (5 atoms): 251 s on 16 vCPUs (Intel Xeon).", "HSE06 band edges of MoS₂, at listed points and over the zone, in our DFT code (6 atoms): 10 s on 16 vCPUs (AMD EPYC)."]}